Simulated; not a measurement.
{"material": "Cmcm TaB(001) on Fm-3m PbS(100)", "family": "metals on semiconductors and insulators", "design": {"substrate": "PbS", "film": "TaB", "fit": 1}, "method": "One abrupt interface between two stoichiometric slabs in vacuum, at 0 K, with the film strained to the substrate. Indices are on the axes of each space group's standard setting. Each crystal was relaxed beforehand in r²SCAN+rVV10 in VASP. The learned potential PET-MAD ranked its faces and endings, and with D3 chose the arrangement, and but for magnetic metals and some other magnets set the film's thinning and inner displacements and each slab's far face, which DFT holds as they are. r²SCAN+rVV10 in our DFT code (PAW, 480 eV, dipole correction) relaxed up to 6 Å on each side of the interface, and the same atoms of each slab alone, for up to three pairs of endings. The values are those of the pair with the highest work of separation less the cost of its two cuts, which is the potential's less what the bare slabs gain in DFT. Band edges are those of the unstrained bulk crystals in HSE06, plus any spin–orbit shift, lined up by the atoms' potentials in each slab's middle, and followed to the interface along any field there. The spin–orbit shifts of PbS are HSE06's own, on that build. They're how far the whole zone's edges move, against the mean potential, when the coupling is turned on.", "check_against_measurements": {"summary": "The barriers were compared with published measurements on 249 pairs, whatever face was measured and with a pair's two barriers related by its measured gap, and were 0.45 eV off for electrons and 0.53 for holes (root mean square), with the largest misses on wide gaps. Their differences between two substrates under one metal beat predicting none, though for electrons only narrowly without the gaps of over 5 eV, but those between two metals on one substrate didn't: they were 0.44 eV off against 0.38, though 70% of those measured at 0.2 eV or more had the right sign. The works were compared with those of 62 pairs, mostly from liquid drops on ceramics or glass and then raised by 28% (the median by which the solid metals' calculated surface energies exceed their liquids' measured surface tensions), and were 0.76 J/m² too high on average, most of all on nitrides, SiC and diamond, and their differences were worse than predicting none (1.04 against 0.54 J/m²). The dipole is unchecked. Where two metals' barriers were calculated to differ by 0.65 eV or more, the measured difference was typically a third of that, so a ranking of metals is the calculation's, and may not hold in real contacts. The 25 electron barriers that were calculated at 0.6 eV or less, with 1.5 eV or more for holes, were 0.5 eV too low on average. About a fifth of the library was added after this comparison: most of its magnets, ordered alloys and semimetals, every crystal of over 24 atoms, and those with Pr, Nd or a noble gas. Eleven electron barriers with those metals, seven of them Cr's, were then 0.77 eV off, or 0.43 without Cr on BN, which was 2.2 eV too low. Three more were stopped unfinished.", "properties": {"electron barrier": {"bar": "missed, with an error in a change of substrate of 0.63 eV, against a bar of 0.40 and 1.31 for predicting no change", "least_change_taken_as_resolved": "0.65 eV"}, "hole barrier": {"bar": "missed, with an error in a change of substrate of 0.80 eV, against a bar of 0.40 and 1.71 for predicting no change", "least_change_taken_as_resolved": "0.8 eV"}}, "failed": {"a barrier's change between two metals on one substrate": "an error of 0.44 eV, against a bar of 0.40 and 0.38 for predicting no change", "work of separation": "an error in a change of 1.04 J/m², against a bar of 0.45 and 0.54 for predicting no change"}}, "known_limit": "Against measurements of liquid metals on crystals with a gap, this method's works of separation did worse than predicting no change. They are those of ideal, clean faces, and can be many times the measured ones, above all on diamond, SiC and nitrides. Our DFT code often warns that a k-mesh, which is shifted off Γ, lacks the crystal's symmetry. For 107 bulk crystals with that warning, the HSE06 gaps were within 0.1 eV of VASP's. Its effect on the slabs is untested.", "warnings": ["Nothing tests how far the two crystals would react in time, or whether this interface could be grown. Other faces, endings or oxygen contents can give very different values."], "caution": "Some of these results are doubtful; see the notes after them.", "substrate": {"formula": "PbS", "space_group": "Fm-3m", "lattice_lengths_A": [5.944, 5.944, 5.944], "face": "(100)", "cells_in_the_ending": 1, "outer_planes_before_relaxing": "PbS, PbS at 3.0 Å", "on_the_relaxed_bare_face": "each element's outermost atom lies at a depth of 0.0 Å for Pb and 0.0 Å for S", "hse06_gap_eV": 0.3, "r2scan_rvv10_gap_without_spin_orbit_coupling_eV": 0.59, "spin_orbit_coupling_included": true, "bare_ionisation_energy_eV": 4.4, "bare_electron_affinity_eV": 4.1}, "film": {"formula": "TaB", "space_group": "Cmcm", "lattice_lengths_A": [3.273, 8.664, 3.15], "face": "(001)", "cells_in_the_ending": 1, "outer_planes_before_relaxing": "TaB, TaB at 1.6 Å", "on_the_relaxed_bare_face": "each element's outermost atom lies at a depth of 0.0 Å for Ta and 0.0 Å for B", "note": "The lattice lengths are the unstrained crystal's, and the bare levels the strained film's.", "bare_work_function_eV": 3.68}, "fit": "5 cells of TaB(001) on 4 of PbS(100), with [010] along [011], in 70.7 Å² and 144 atoms; the film is strained by +2.7% and −3.0% in the plane and −0.1% along its normal", "values": {"electron_barrier_eV": null, "hole_barrier_eV": null, "work_of_separation_J_per_m2": 2.01, "shortest_distance_across_A": 2.43, "interface_dipole_eV": null}, "standard_errors": {"electron_barrier_eV": null, "hole_barrier_eV": null, "interface_dipole_eV": null}, "definitions": {"electron_barrier_eV": "The substrate's conduction edge less the Fermi level.", "hole_barrier_eV": "The Fermi level less the substrate's valence edge.", "work_of_separation_J_per_m2": "The energy to part the interface into two relaxed slabs, with the film still strained.", "shortest_distance_across_A": "The shortest distance between an atom of the substrate and one of the film.", "interface_dipole_eV": "How far joining raises the film's levels against the substrate's, from where a common vacuum level puts them.", "standard_errors": "Rough allowances for tied endings, a field in a slab, charge in r²SCAN's bands or a semimetal's gap on the k-mesh. They aren't statistical, and leave out the method's own error."}, "search": ["the learned potential PET-MAD, with D3's dispersion, relaxed 32 placings, and has a work of separation of 2.19 J/m² for this one", "PbS ends, before relaxing and in one cell of its face, in PbS, PbS at 3.0 Å", "TaB ends, before relaxing and in one cell of its face, in TaB, TaB at 1.6 Å"], "other_endings": [], "bonding": "shortest distance across 2.43 Å (Ta–S, the film's atom first); contacts within 1.17 times their covalent radii and 0.7 Å of both atoms' shortest: Ta–S 8.5 per nm² at 2.43–2.77 Å, B–Pb 4.2 per nm² at 2.53–2.58 Å, Ta–Pb 2.8 per nm² at 3.15–3.18 Å", "structure": {"cell_A": [[-8.407, 0.0, 0.0], [-4.203, -8.407, 0.0], [0.0, 0.0, 48.0]], "symbols": "Pb S Pb S Pb S Pb S Pb S Pb S Pb S Pb S Pb S Pb S Pb S Pb S Pb S Pb S Pb S Pb S Pb S Pb S Pb S Pb S Pb S Pb S Pb S Pb S Pb S Pb S Pb S Pb S Pb S Pb S Pb S Pb S Ta B Ta B Ta B Ta B Ta B Ta B Ta B Ta B Ta B Ta B Ta B Ta B Ta B Ta B Ta B Ta B Ta B Ta B Ta B Ta B Ta B Ta B Ta B Ta B Ta B Ta B Ta B Ta B Ta B Ta B Ta B Ta B Ta B Ta B Ta B Ta B Ta B Ta B Ta B Ta B", "substrate_atoms": 64, "positions_from_the_learned_potential_A": [[-6.3, -2.1, 6.88], [-8.4, -4.2, 6.93], [-8.4, -4.21, 9.71], [-6.3, -2.1, 9.66], [-6.3, -2.1, 12.81], [-8.41, -4.2, 12.81], [-8.41, -4.2, 15.79], [-6.3, -2.1, 15.79], [-6.3, -2.1, 18.76], [-8.41, -4.2, 18.76], [-8.41, -4.2, 21.73], [-6.3, -2.1, 21.73], [-6.4, -2.1, 24.61], [-8.31, -4.17, 24.57], [-9.68, -4.33, 27.81], [-7.55, -1.84, 28.09], [-2.1, -2.1, 6.88], [-4.2, -4.2, 6.93], [-4.2, -4.21, 9.71], [-2.1, -2.1, 9.66], [-2.1, -2.1, 12.81], [-4.2, -4.2, 12.81], [-4.2, -4.2, 15.79], [-2.1, -2.1, 15.79], [-2.1, -2.1, 18.76], [-4.2, -4.2, 18.76], [-4.2, -4.2, 21.73], [-2.1, -2.1, 21.73], [-2.22, -2.11, 24.6], [-4.11, -4.22, 24.58], [-5.44, -3.99, 27.79], [-3.3, -2.06, 27.7], [-6.3, -6.3, 6.88], [-8.4, -8.4, 6.93], [-4.2, -0.0, 9.71], [-6.3, -6.31, 9.66], [-6.3, -6.3, 12.81], [-4.2, -0.0, 12.81], [-8.41, -8.41, 15.79], [-6.3, -6.3, 15.79], [-6.3, -6.3, 18.76], [-8.41, -8.41, 18.76], [-8.41, -8.41, 21.73], [-6.3, -6.3, 21.73], [-6.42, -6.28, 24.6], [-8.31, -8.4, 24.51], [-9.53, -8.38, 27.67], [-7.51, -6.24, 27.71], [-10.5, -6.3, 6.88], [-12.6, -8.4, 6.93], [-8.4, -0.0, 9.71], [-10.5, -6.31, 9.66], [-10.51, -6.3, 12.81], [0.0, 0.0, 12.81], [-4.2, -8.41, 15.79], [-10.51, -6.3, 15.79], [-10.51, -6.3, 18.76], [-4.2, -8.41, 18.76], [-0.0, -0.0, 21.73], [-10.51, -6.3, 21.73], [-10.6, -6.29, 24.6], [-12.5, -8.39, 24.61], [-5.59, -8.35, 27.65], [-3.34, -6.53, 28.09], [-1.8, -3.34, 41.12], [-4.4, -3.34, 41.06], [-3.61, -5.02, 39.63], [-9.58, -5.02, 39.55], [-1.85, -3.34, 38.01], [-4.32, -3.34, 37.99], [-3.61, -5.02, 36.43], [-9.55, -5.01, 36.43], [-1.85, -3.34, 34.86], [-4.31, -3.34, 34.86], [-3.62, -5.03, 33.29], [-9.55, -5.02, 33.3], [-1.86, -3.33, 31.68], [-4.28, -3.36, 31.71], [-3.63, -5.13, 30.13], [-9.52, -5.0, 30.28], [-6.01, -1.66, 41.12], [-8.6, -1.66, 41.06], [-7.81, -3.34, 39.63], [-5.37, -3.34, 39.55], [-6.05, -1.66, 38.01], [-8.52, -1.66, 37.99], [-7.82, -3.34, 36.43], [-5.35, -3.33, 36.43], [-6.05, -1.66, 34.86], [-8.52, -1.66, 34.87], [-7.82, -3.34, 33.29], [-5.35, -3.34, 33.3], [-6.04, -1.66, 31.7], [-8.49, -1.64, 31.75], [-7.84, -3.23, 30.13], [-5.32, -3.36, 30.28], [-6.01, -8.38, 41.12], [-8.6, -8.38, 41.06], [-3.61, -1.66, 39.63], [-1.17, -1.66, 39.55], [-6.05, -8.38, 38.01], [-8.52, -8.38, 37.99], [-3.61, -1.66, 36.43], [-1.15, -1.65, 36.43], [-6.05, -8.38, 34.86], [-8.52, -8.38, 34.86], [-3.62, -1.66, 33.28], [-1.15, -1.66, 33.31], [-6.07, -8.39, 31.68], [-8.48, -8.38, 31.7], [-3.64, -1.7, 30.1], [-1.13, -1.64, 30.35], [-10.21, -6.7, 41.12], [-4.4, -6.7, 41.06], [-12.02, -8.38, 39.63], [-9.58, -8.38, 39.55], [-10.25, -6.7, 38.01], [-4.32, -6.7, 37.99], [-12.02, -8.39, 36.43], [-9.55, -8.38, 36.43], [-10.25, -6.7, 34.86], [-4.32, -6.7, 34.87], [-12.02, -8.38, 33.28], [-9.55, -8.38, 33.29], [-10.25, -6.7, 31.7], [-4.29, -6.73, 31.74], [-12.05, -8.39, 30.02], [-9.51, -8.39, 30.25], [-6.01, -5.02, 41.12], [-8.6, -5.02, 41.06], [-7.81, -6.7, 39.63], [-5.37, -6.7, 39.55], [-6.05, -5.02, 38.01], [-8.52, -5.02, 37.99], [-7.82, -6.71, 36.43], [-5.35, -6.7, 36.43], [-6.05, -5.02, 34.86], [-8.52, -5.02, 34.86], [-7.82, -6.7, 33.29], [-5.35, -6.7, 33.31], [-6.06, -5.04, 31.68], [-8.49, -5.0, 31.71], [-7.84, -6.66, 30.1], [-5.34, -6.73, 30.34]], "relaxed_positions_A": [[-6.3, -2.1, 6.88], [-8.4, -4.2, 6.93], [-8.4, -4.21, 9.71], [-6.3, -2.1, 9.66], [-6.3, -2.1, 12.81], [-8.41, -4.2, 12.81], [-8.41, -4.2, 15.79], [-6.3, -2.1, 15.79], [-6.3, -2.1, 18.76], [-8.41, -4.2, 18.76], [-8.41, -4.2, 21.73], [-6.3, -2.1, 21.73], [-6.42, -2.1, 24.61], [-8.33, -4.18, 24.56], [-9.69, -4.37, 27.81], [-7.59, -1.88, 28.07], [-2.1, -2.1, 6.88], [-4.2, -4.2, 6.93], [-4.2, -4.21, 9.71], [-2.1, -2.1, 9.66], [-2.1, -2.1, 12.81], [-4.2, -4.2, 12.81], [-4.2, -4.2, 15.79], [-2.1, -2.1, 15.79], [-2.1, -2.1, 18.76], [-4.2, -4.2, 18.76], [-4.2, -4.2, 21.73], [-2.1, -2.1, 21.73], [-2.24, -2.13, 24.57], [-4.12, -4.23, 24.56], [-5.47, -3.98, 27.83], [-3.37, -2.01, 27.71], [-6.3, -6.3, 6.88], [-8.4, -8.4, 6.93], [-4.2, -0.0, 9.71], [-6.3, -6.31, 9.66], [-6.3, -6.3, 12.81], [-4.2, 0.0, 12.81], [-8.41, -8.41, 15.79], [-6.3, -6.3, 15.79], [-6.3, -6.3, 18.76], [-8.41, -8.41, 18.76], [-8.41, -8.41, 21.73], [-6.3, -6.3, 21.73], [-6.44, -6.27, 24.58], [-8.31, -8.4, 24.51], [-9.58, -8.38, 27.66], [-7.56, -6.3, 27.71], [-10.5, -6.3, 6.88], [-12.6, -8.4, 6.93], [-8.4, -0.0, 9.71], [-10.5, -6.31, 9.66], [-10.51, -6.3, 12.81], [0.0, 0.0, 12.81], [-4.2, -8.41, 15.79], [-10.51, -6.3, 15.79], [-10.51, -6.3, 18.76], [-4.2, -8.41, 18.76], [0.0, 0.0, 21.73], [-10.51, -6.3, 21.73], [-10.62, -6.3, 24.6], [-12.52, -8.41, 24.63], [-5.52, -8.36, 27.5], [-3.39, -6.46, 28.05], [-1.79, -3.34, 41.13], [-4.38, -3.34, 41.08], [-3.59, -5.02, 39.65], [-9.56, -5.02, 39.57], [-1.83, -3.34, 38.02], [-4.3, -3.34, 38.01], [-3.6, -5.03, 36.45], [-9.54, -5.02, 36.45], [-1.84, -3.34, 34.88], [-4.3, -3.34, 34.88], [-3.6, -5.03, 33.3], [-9.54, -5.03, 33.31], [-1.85, -3.33, 31.71], [-4.26, -3.36, 31.72], [-3.63, -5.14, 30.16], [-9.51, -5.0, 30.27], [-5.99, -1.66, 41.13], [-8.58, -1.66, 41.08], [-7.8, -3.34, 39.65], [-5.36, -3.34, 39.57], [-6.03, -1.66, 38.02], [-8.5, -1.66, 38.01], [-7.8, -3.35, 36.45], [-5.33, -3.33, 36.45], [-6.04, -1.65, 34.88], [-8.51, -1.66, 34.88], [-7.81, -3.34, 33.3], [-5.34, -3.34, 33.31], [-6.04, -1.65, 31.7], [-8.48, -1.64, 31.75], [-7.83, -3.23, 30.15], [-5.3, -3.36, 30.28], [-5.99, -8.39, 41.13], [-8.58, -8.39, 41.08], [-3.59, -1.66, 39.65], [-1.15, -1.66, 39.57], [-6.03, -8.38, 38.02], [-8.5, -8.39, 38.01], [-3.6, -1.66, 36.45], [-1.13, -1.65, 36.45], [-6.05, -8.38, 34.88], [-8.5, -8.38, 34.88], [-3.61, -1.66, 33.29], [-1.13, -1.66, 33.33], [-6.05, -8.38, 31.71], [-8.45, -8.38, 31.7], [-3.62, -1.71, 30.11], [-1.14, -1.64, 30.35], [-10.19, -6.71, 41.13], [-4.38, -6.7, 41.08], [-12.0, -8.39, 39.65], [-9.56, -8.39, 39.57], [-10.24, -6.7, 38.02], [-4.3, -6.71, 38.01], [-12.0, -8.39, 36.45], [-9.54, -8.38, 36.45], [-10.25, -6.7, 34.88], [-4.31, -6.71, 34.89], [-12.01, -8.39, 33.28], [-9.54, -8.39, 33.31], [-10.24, -6.7, 31.7], [-4.28, -6.72, 31.75], [-12.06, -8.39, 30.04], [-9.49, -8.39, 30.24], [-5.99, -5.02, 41.13], [-8.58, -5.02, 41.08], [-7.8, -6.71, 39.65], [-5.36, -6.7, 39.57], [-6.03, -5.02, 38.02], [-8.5, -5.02, 38.01], [-7.8, -6.71, 36.45], [-5.33, -6.7, 36.45], [-6.04, -5.02, 34.88], [-8.51, -5.02, 34.88], [-7.81, -6.71, 33.29], [-5.34, -6.7, 33.33], [-6.05, -5.02, 31.71], [-8.46, -5.0, 31.71], [-7.81, -6.65, 30.11], [-5.34, -6.72, 30.34]], "largest_force_eV_per_A": 0.052}, "notes_on_the_results": {"warnings": ["Spin–orbit coupling may close or invert PbS's gap, so its edges may be out by a few tenths of an eV.", "The joined cell has rearranged, moving an atom of S in PbS by 1.4 Å, and another search could end elsewhere.", "The comparison with measurements had no search of the whole zone, and took every spin–orbit shift from r²SCAN, so it doesn't test how the edges of PbS are found here."], "why_null": "Values of electron_barrier_eV, hole_barrier_eV and interface_dipole_eV that aren't known to be sound are left out."}, "run_times": ["structure search with the learned potential PET-MAD and D3 (144 atoms): 246 s on 16 vCPUs (AMD EPYC).", "r²SCAN+rVV10 potentials and edges of a bulk crystal in our DFT code (2 atoms): 5 s on 16 vCPUs (AMD EPYC).", "HSE06 band edges of a bulk crystal in our DFT code (2 atoms): 8 s on 16 vCPUs (AMD EPYC).", "r²SCAN+rVV10 relaxation of a slab in our DFT code, 3 runs (64 to 144 atoms): 25 to 210 s each on 16 vCPUs (AMD EPYC).", "r²SCAN+rVV10 single point of a slab in our DFT code, 3 runs (64 to 144 atoms): 52 to 440 s each on 16 vCPUs (AMD EPYC).", "HSE06 band edges of PbS, at listed points and over the zone, in our DFT code (2 atoms): 9 s on 16 vCPUs (AMD EPYC).", "HSE06 band edges of PbS over the zone, without and with spin–orbit coupling, each started from r²SCAN, in our DFT code (2 atoms): 54 s on 16 vCPUs (Intel Xeon)."]}